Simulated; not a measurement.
{"series": "Adsorption of the dimethylaminosilanes on fluorinated bixbyite Y₂O₃(111), with 3.1 bridging F per nm²", "what_changes": "the number of amino groups", "about": "These values are gathered from the members' own records, and the series may have further members that aren't given here. A pair of members is compared in the methods that have both. The methods disagree on it if two put it in opposite orders, each by more than any stated margin, and it's otherwise too close to tell if one is within that margin. Signs are counted likewise. A percentage is null where the mean size is within the margin. Agreement between methods doesn't show that they're right.", "quantities": [{"quantity": "adsorption energy, in eV", "methods_and_checks": ["Plane-wave PAW DFT, with one adsorbate in a periodic slab's cell. A learned potential proposed the poses, r²SCAN+rVV10 relaxed the best, and the other functionals took its lowest structure, which they relaxed again on metals and left as it was elsewhere, so another form may be lower in them. Each value is for the lowest structure found in which the adsorbate stays whole, counted from the clean slab and the free adsorbate, and is negative for binding. A member that reacted in every start, or in effect in its lowest structure, is missing. Reactions weren't searched for and no barrier was calculated, so a member with no remark on a lower product may be only metastable too. Members can also differ in their cell, as each one's coverage shows, and unlike surfaces in their slab's thickness and in how fully they're ended."], "members": [{"member": "SiH4", "note": "0.5 per nm²; Si bonded to the surface's O at 1.80 Å; its class is unchecked against measurements", "r²SCAN+rVV10": -0.67, "rev-vdW-DF2": -0.41, "RPBE-D3": -0.18, "HSE06-D3": -0.79, "ωB97M-V": -0.64}, {"member": "SiH3(NMe2)", "note": "0.5 per nm²; Si bonded to the surface's O at 1.70 Å; its class is unchecked against measurements", "r²SCAN+rVV10": -1.48, "rev-vdW-DF2": -1.12, "RPBE-D3": -0.97, "HSE06-D3": -1.66, "ωB97M-V": -1.5}, {"member": "SiH(NMe2)3", "note": "0.5 per nm²; Si bonded to the surface's O at 1.67 Å; its class is unchecked against measurements", "r²SCAN+rVV10": -1.41, "rev-vdW-DF2": -1.04, "RPBE-D3": -0.96, "HSE06-D3": -1.62, "ωB97M-V": -1.48}], "agreement": {"margin": 0.05, "all methods": {"on_each_member's_sign": {"agree": 3, "disagree": 0}, "on_each_pair's_order": {"agree": 2, "disagree": 0, "too_close_to_tell": 1}}, "rev-vdW-DF2 against r²SCAN+rVV10": {"on_each_member's_sign": {"agree": 3, "disagree": 0}, "on_each_pair's_order": {"agree": 3, "disagree": 0}, "mean_difference": 0.33, "mean_absolute_difference_as_percent_of_the_mean_size": 27.8, "mean_absolute_difference_in_changes_between_members_as_percent_of_their_mean_size": 13.6}, "RPBE-D3 against r²SCAN+rVV10": {"on_each_member's_sign": {"agree": 3, "disagree": 0}, "on_each_pair's_order": {"agree": 2, "disagree": 0, "too_close_to_tell": 1}, "mean_difference": 0.483, "mean_absolute_difference_as_percent_of_the_mean_size": 40.7, "mean_absolute_difference_in_changes_between_members_as_percent_of_their_mean_size": 7.4}, "HSE06-D3 against r²SCAN+rVV10": {"on_each_member's_sign": {"agree": 3, "disagree": 0}, "on_each_pair's_order": {"agree": 2, "disagree": 0, "too_close_to_tell": 1}, "mean_difference": -0.17, "mean_absolute_difference_as_percent_of_the_mean_size": 14.3, "mean_absolute_difference_in_changes_between_members_as_percent_of_their_mean_size": 11.1}, "ωB97M-V against r²SCAN+rVV10": {"on_each_member's_sign": {"agree": 3, "disagree": 0}, "on_each_pair's_order": {"agree": 2, "disagree": 0, "too_close_to_tell": 1}, "mean_difference": -0.02, "mean_absolute_difference_as_percent_of_the_mean_size": 3.4, "mean_absolute_difference_in_changes_between_members_as_percent_of_their_mean_size": 12.3}}}]}